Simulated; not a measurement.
{"subject": "Segregation of Y to the Σ11 (332)[1-10] symmetric tilt boundary of Mo (bcc)", "series": ["Guests at the Σ11 (332)[1-10] symmetric tilt boundary of Mo (bcc), in which the guest changes", "Y at the grain boundaries of Mo (bcc), in which the boundary changes", "Y at the Σ11 (332)[1-10] symmetric tilt boundary of bcc metals, in which the host changes"], "method": "Plane-wave PAW r²SCAN, at a cutoff of 450 eV, with no spin–orbit coupling, zero-point energy or entropy. The periodic cell has 152 sites and one guest for every 0.93 nm² of the boundary, 10.3 Å from its images. Its size is fixed, and its second boundary, whose atoms are held, is 13.0 Å away. The learned potential PET-MAD proposed forms at the boundary from 21 starts. r²SCAN relaxed 4 of those forms, mostly the likeliest to be lowest. The perfect crystal, in a cell of 128 sites, was searched likewise. The starts had the guest both on sites and in holes, and an atom that it replaces goes to the perfect crystal. A guest beside a vacancy wasn't tried, and a large one may lie lower there. Relaxations ran to 0.015 eV/Å, looser than the program's default, on 4 k-points with a Gaussian smearing of 0.25 eV. Each energy is a single point on 24 k-points, at a smearing of 0.15 eV, with a search for lower electronic states, extrapolated to no smearing. In those the program solves a few k-points and interpolates to the rest, which isn't its default, and the search's trials take a coarser mesh. The other cells' meshes are about as dense. The other methods are such single points on r²SCAN's lowest structures, scaled to their own volume of Mo: PBEsol (300 eV, lengths × 0.9932) and RPBE (300 eV, lengths × 1.008). Neighbours are an element's atoms up to 1.25 times as far as its nearest. A segregation energy is a form's energy less that of the guest's lowest form in the perfect crystal, so a negative one means that the boundary binds it. Whether the guest would dissolve or precipitate isn't tested.", "known_errors": "In our tests on 14 cases in metals, twice the area moved the lowest segregation energy by 0.04 eV on average (6% of the mean size, and at most 0.20 eV), and the change in the work of separation by 0.05 eV on average (5% of the mean size, and at most 0.39 eV). Harder searches on other potentials found a form over 0.05 eV lower, in the bulk or at the boundary, in none of 40 random cases, and on the faces in 1 of 40.", "lab_check": "This sort missed its lab check, of segregation energies in metals. Differences between guests' enthalpies in one metal were off by 0.43 eV, or 139% of their measured size. The median of three of our higher-energy boundaries stood for a polycrystal. Ours is the lowest site's energy at 0 K, while a measurement is made hot, and averages over many sites.", "clean_boundary": {"method": "r²SCAN", "crystal": "bcc", "sigma": 11, "disorientation_deg": 50.48, "energy_J_m2": 1.934, "excess_volume_A": 0.22, "work_of_separation_J_m2": 4.58, "roomiest_hole_radius_A": 2.0, "roomiest_hole_radius_in_the_bulk_A": 1.76, "repeat_in_coincidence_cells": 1, "found_by": "A search of 5,443 trials on interatomic potentials, ranked by the learned PET-MAD, varied the grains' slide, the boundary's number of atoms and its repeat, at the crystal's composition. r²SCAN relaxed the lowest candidates, and this is the lowest of those that ended soundly, or the simplest that ties with it. Another form lies within 3% of its energy."}, "in_the_perfect_crystal": [{"form": "in place of Mo", "r²SCAN": {"site_without_the_guest": {"neighbours": "14 Mo at a mean 2.91 Å", "Voronoi_volume_A3": 15.6}, "guest_to_neighbours_A": {"Mo": [2.81, 2.81, 2.81, 2.81, 2.81, 2.81, 2.81, 2.81, 3.18, 3.18, 3.18, 3.18, 3.18, 3.18]}, "guest_Voronoi_volume_A3": 16.9, "largest_move_of_the_host_A": 0.08, "guest_Bader_charge_e": 1.23}}], "at_the_boundary": [{"form": "in place of Mo, 1.0 Å from the plane (the roomiest site)", "such_places_per_nm2": 8.59, "r²SCAN": {"site_without_the_guest": {"neighbours": "13 Mo at a mean 2.99 Å", "Voronoi_volume_A3": 17.8}, "guest_to_neighbours_A": {"Mo": [2.85, 2.86, 2.94, 2.94, 2.99, 2.99, 3.04, 3.13, 3.19, 3.2, 3.24, 3.39, 3.47, 3.48, 3.53, 3.53]}, "guest_Voronoi_volume_A3": 19.7, "largest_move_of_the_host_A": 0.22, "guest_Bader_charge_e": 1.39, "segregation_energy_eV": -1.52}}, {"form": "in place of Mo, 2.5 Å from the plane", "such_places_per_nm2": 8.59, "r²SCAN": {"site_without_the_guest": {"neighbours": "13 Mo at a mean 2.91 Å", "Voronoi_volume_A3": 16.5}, "guest_off_that_site_A": 0.45, "guest_to_neighbours_A": {"Mo": [2.8, 2.8, 2.92, 2.94, 2.95, 2.99, 2.99, 3.13, 3.16, 3.23, 3.25, 3.4, 3.4, 3.45]}, "guest_Voronoi_volume_A3": 19.4, "largest_move_of_the_host_A": 0.7, "guest_Bader_charge_e": 1.37, "segregation_energy_eV": -1.03}}, {"form": "in place of Mo, 3.8 Å from the plane", "such_places_per_nm2": 8.59, "r²SCAN": {"site_without_the_guest": {"neighbours": "14 Mo at a mean 2.91 Å", "Voronoi_volume_A3": 15.8}, "guest_to_neighbours_A": {"Mo": [2.78, 2.78, 2.81, 2.89, 2.89, 2.89, 3.02, 3.03, 3.03, 3.14, 3.31, 3.31, 3.31, 3.31]}, "guest_Voronoi_volume_A3": 18.2, "largest_move_of_the_host_A": 0.69, "guest_Bader_charge_e": 1.31, "segregation_energy_eV": -0.33}}, {"form": "in place of Mo, 3.1 Å from the plane (the tightest site)", "such_places_per_nm2": 8.59, "r²SCAN": {"site_without_the_guest": {"neighbours": "12 Mo at a mean 2.85 Å", "Voronoi_volume_A3": 15.3}, "guest_to_neighbours_A": {"Mo": [2.65, 2.77, 2.81, 2.81, 2.81, 2.82, 2.82, 2.83, 3.16, 3.17, 3.18, 3.19, 3.28, 3.29]}, "guest_Voronoi_volume_A3": 16.6, "largest_move_of_the_host_A": 0.12, "guest_Bader_charge_e": 1.2, "segregation_energy_eV": 0.2}}], "lowest_form": {"segregation_energy_eV": {"r²SCAN": -1.52, "PBEsol": -1.4, "RPBE": -1.42}, "agreement": "The methods agree on the sign. In r²SCAN, PBEsol and RPBE the boundary binds the guest. They span 0.12 eV, or 8% of the largest."}, "cohesion": {"method": "The cell is parted at the weakest cut that was found for the clean boundary (others may be as weak) by 13 Å of vacuum, with a dipole correction, and relaxed. The change in the work of separation is the guest's energy on the faces less that in its lowest form at the boundary (Rice and Wang's measure), so a positive one strengthens it and a negative one embrittles it. This is ideal brittle parting, with no plasticity, and it matters only as far as the guest gathers there. r²SCAN relaxed 2 of the potential's forms on the faces. Some places that would also draw an added Mo atom out of the perfect crystal aren't counted for an added guest.", "lab_check": "This sort passed its lab check, of the sign of a guest's effect on cohesion in metals. Most of those measurements are loose, and the size of the change is unchecked.", "with_the_guest_in_its_lowest_form_on_or_just_under_either_face": {"form": "in place of Mo, 0.6 Å beyond the outermost plane of a face", "r²SCAN": {"site_without_the_guest": {"neighbours": "7 Mo at a mean 2.78 Å"}, "guest_off_that_site_A": 0.66, "guest_to_neighbours_A": {"Mo": [2.92, 3.04, 3.04, 3.08, 3.27, 3.27, 3.42]}, "largest_move_of_the_host_A": 0.1, "guest_Bader_charge_e": 1.39, "change_in_work_function_eV": -0.49, "segregation_energy_eV": -3.5}, "change_in_work_of_separation_eV_per_guest": {"r²SCAN": -1.98, "PBEsol": -1.98, "RPBE": -1.77}, "at_this_coverage": {"r²SCAN": {"J_m2": -0.34, "percent_of_the_clean_work": -7.4}}, "agreement": "The methods agree on the sign. In r²SCAN, PBEsol and RPBE it lowers the work of separation of the boundary. They span 0.21 eV, or 11% of the largest."}, "with_the_guest_left_where_that_cut_finds_it": {"form": "in place of Mo, in the outermost plane of a face", "r²SCAN": {"site_without_the_guest": {"neighbours": "9 Mo at a mean 2.80 Å"}, "guest_off_that_site_A": 0.67, "guest_to_neighbours_A": {"Mo": [2.93, 2.93, 3.05, 3.06, 3.09, 3.19, 3.24, 3.45, 3.46]}, "largest_move_of_the_host_A": 0.38, "guest_Bader_charge_e": 1.36, "change_in_work_function_eV": -0.33, "segregation_energy_eV": -2.59}, "change_in_work_of_separation_eV_per_guest": {"r²SCAN": -1.07, "PBEsol": -1.08, "RPBE": -0.95}, "at_this_coverage": {"r²SCAN": {"J_m2": -0.18, "percent_of_the_clean_work": -4.0}}, "agreement": "The methods agree on the sign. In r²SCAN, PBEsol and RPBE it lowers the work of this parting, which isn't the easiest. They span 0.13 eV, or 12% of the largest."}}, "structure": {"about": "The lowest form at the boundary, relaxed in r²SCAN, in Å, from the guest outwards. The boundary is normal to z.", "cell": [[8.912, 5.225, 0.0], [-8.912, 5.225, 0.0], [0.0, 0.0, 25.967]], "atoms": "Y 0.00 0.00 0.00; Mo 2.43 -1.50 0.01; Mo -2.43 -1.50 0.00; Mo 2.29 1.28 1.31; Mo -2.30 1.28 1.31; Mo -2.29 1.44 -1.26; Mo 2.30 1.43 -1.26; Mo 0.00 -2.43 -1.81; Mo 0.00 -2.63 1.70; Mo 0.00 0.31 3.17; Mo 0.00 0.49 -3.16; Mo 0.00 2.73 1.74; Mo 0.00 2.85 -1.83; Mo -2.21 -0.93 -2.51; Mo 2.22 -0.93 -2.51; Mo 2.21 -1.11 2.53; Mo -2.21 -1.11 2.52; Mo -2.19 3.80 0.00; Mo 2.19 3.80 0.01; Mo -4.51 -0.01 -0.32; Mo 4.51 -0.02 -0.32; Mo -2.22 -3.82 -1.25; Mo 2.23 -3.82 -1.25; Mo 2.23 1.75 3.83; Mo -2.23 1.75 3.83; Mo -2.23 1.92 -3.86; Mo 2.23 1.92 -3.86; Mo 0.00 -1.89 -4.50; Mo 0.00 -2.07 4.47; Mo 0.00 5.21 -0.28; Mo -4.49 -2.39 -1.83; Mo 4.49 -2.38 -1.83; Mo 4.48 -2.57 1.70; Mo -4.48 -2.57 1.70; Mo 4.46 0.29 3.14; Mo -4.46 0.29 3.14; Mo 0.00 3.16 4.47; Mo -4.47 0.47 -3.16; Mo 4.47 0.47 -3.16; Mo 2.24 -3.31 -3.86; Mo -2.24 -3.31 -3.86; Mo 0.00 3.34 -4.51; Mo 2.23 -3.48 3.82; Mo -2.24 -3.48 3.82; Mo -2.23 -0.45 -5.18; Mo 2.23 -0.45 -5.18; Mo -2.23 -0.65 5.16; Mo 2.23 -0.65 5.17; Mo 0.00 -4.73 -3.15; Mo 0.00 -4.91 3.13; Mo 0.00 0.78 5.81; Mo 0.00 0.97 -5.84; Mo -4.46 -1.89 -4.50; Mo 4.46 -1.89 -4.50; Mo 4.45 -2.07 4.47; Mo -4.46 -2.07 4.47; Mo 6.68 1.23 1.31; Mo -6.69 1.24 1.30; Mo -6.69 -0.92 -2.51; Mo 2.23 2.20 6.49; Mo -2.23 2.20 6.49; Mo 6.70 -0.92 -2.51; Mo 6.67 -1.10 2.53; Mo 0.00 -4.24 -5.85; Mo -6.68 -1.10 2.53; Mo 2.23 2.40 -6.52; Mo -2.23 2.40 -6.52; Mo 0.00 -4.44 5.82; Mo 0.00 -1.39 -7.19; Mo 0.00 -1.60 7.16; Mo 4.45 0.78 5.82; Mo -4.46 0.78 5.82; Mo 4.46 0.97 -5.85; Mo -4.46 0.97 -5.85; Mo 2.23 -2.82 -6.52; Mo -2.23 -2.82 -6.52; Mo 2.23 -3.02 6.49; Mo -2.23 -3.02 6.49; Mo 0.00 3.63 7.16; Mo 2.22 -0.18 7.83; Mo -2.23 -0.18 7.83; Mo 2.22 0.04 -7.84; Mo -2.23 0.04 -7.84; Mo 0.00 3.83 -7.20; Mo 6.68 -0.64 5.17; Mo -6.69 -0.64 5.17; Mo -6.69 -0.45 -5.18; Mo 6.69 -0.45 -5.18; Mo -4.45 -1.39 -7.20; Mo 4.46 -1.39 -7.20; Mo 4.45 -1.60 7.16; Mo -4.46 -1.60 7.16; Mo 0.00 1.25 8.51; Mo 0.00 1.47 -8.55; Mo 0.00 -3.76 -8.55; Mo 0.00 -3.97 8.51; Mo 4.45 1.25 8.51; Mo -4.46 1.25 8.51; Mo 2.23 -2.34 -9.18; Mo -2.23 -2.34 -9.18; Mo 4.45 1.47 -8.55; Mo -4.46 1.47 -8.55; Mo 2.22 -2.55 9.16; Mo -2.23 -2.55 9.16; Mo 2.22 2.67 9.16; Mo -2.23 2.67 9.16; Mo 2.23 2.88 -9.18; Mo -2.23 2.88 -9.18; Mo 0.00 -0.90 -9.88; Mo 0.00 -1.13 9.86; Mo 6.68 -0.18 7.83; Mo -6.69 -0.18 7.83; Mo 6.68 0.04 -7.84; Mo -6.69 0.03 -7.84; Mo 0.00 4.10 9.86; Mo 2.23 0.53 -10.46; Mo -2.23 0.53 -10.46; Mo 2.22 0.28 10.50; Mo -2.23 0.28 10.50; Mo 0.00 4.32 -9.88; Mo 4.45 -0.90 -9.88; Mo -4.46 -0.90 -9.88; Mo 4.45 -1.13 9.86; Mo -4.46 -1.13 9.86; Mo 0.00 1.72 11.19; Mo 0.00 1.99 -11.37; Mo 0.00 -3.50 11.19; Mo 0.00 -3.24 -11.37; Mo 2.23 -1.83 -11.67; Mo -2.23 -1.83 -11.67; Mo 2.23 -2.08 11.77; Mo -2.23 -2.08 11.77; Mo 4.45 1.72 11.19; Mo -4.46 1.72 11.19; Mo 2.23 3.40 -11.67; Mo -2.23 3.40 -11.67; Mo 4.45 1.99 -11.37; Mo -4.46 1.99 -11.37; Mo 2.23 3.15 11.77; Mo -2.23 3.15 11.77; Mo 6.68 0.53 -10.46; Mo -6.69 0.53 -10.46; Mo 6.68 0.28 10.50; Mo -6.69 0.28 10.50; Mo 0.00 -0.63 12.68; Mo 2.23 0.79 -12.98; Mo -2.23 0.79 -12.98; Mo 4.45 -0.63 12.68; Mo -4.46 -0.63 12.68; Mo 0.00 4.60 12.68; Mo 6.68 0.79 -12.98; Mo -6.69 0.79 -12.98"}, "run_times": ["relaxations with the learned potential PET-MAD, which propose the guest's sites, 3 runs (128 to 152 atoms): 59 to 106 s each on 16 vCPUs (AMD EPYC, Intel Xeon).", "r²SCAN relaxation, 12 runs (128 to 152 atoms): 177 to 1,959 s each on 8 vCPUs (AMD EPYC, AMD EPYC 9755, Intel Xeon).", "r²SCAN single point, with a search for lower electronic states, in the DFT code, 7 runs (128 to 152 atoms): 340 to 1,444 s each on 16 vCPUs (AMD EPYC, Intel Xeon, Intel Xeon 6975P-C).", "PBEsol stresses of the perfect crystal, for its lattice, in the DFT code (1 atoms): 5 s on 16 vCPUs (AMD EPYC).", "PBEsol single point, with a search for lower electronic states, in the DFT code, 2 runs (128 atoms): 144 to 220 s each on 16 vCPUs (AMD EPYC, Intel Xeon).", "RPBE stresses of the perfect crystal, for its lattice, in the DFT code (1 atoms): 4 s on 16 vCPUs (AMD EPYC).", "RPBE single point, with a search for lower electronic states, in the DFT code, 2 runs (128 atoms): 100 to 201 s each on 16 vCPUs (AMD EPYC, Intel Xeon).", "PBEsol single point, with a search for lower electronic states, in the DFT code, 3 runs (152 atoms): 28 to 35 s each on one H100.", "PBEsol single point, with a search for lower electronic states, in the DFT code, 2 runs (152 atoms): 20 to 30 s each on one H200.", "RPBE single point, with a search for lower electronic states, in the DFT code, 3 runs (152 atoms): 22 to 31 s each on one H100.", "RPBE single point, with a search for lower electronic states, in the DFT code, 2 runs (152 atoms): 21 to 26 s each on one H200.", "r²SCAN relaxation (152 atoms): 21 s on one H200.", "r²SCAN relaxation, 2 runs (152 atoms): 549 to 740 s each on 16 vCPUs (AMD EPYC 9755).", "r²SCAN relaxation (152 atoms): 22 s on one H100.", "r²SCAN single point, with a search for lower electronic states, in the DFT code (152 atoms): 59 s on one H200.", "r²SCAN single point, with a search for lower electronic states, in the DFT code, 2 runs (152 atoms): 69 to 85 s each on one H100."]}